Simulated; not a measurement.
{"material": "Ia-3 La₂O₃(110) on F-43m CdS(110)", "family": "junctions of semiconductors and insulators", "design": {"substrate": "CdS F-43m", "film": "La2O3 Ia-3", "fit": 1}, "method": "One abrupt interface between two stoichiometric slabs in vacuum, at 0 K, with the film strained to the substrate. Indices are on the axes of each space group's standard setting. Each crystal was relaxed beforehand in r²SCAN+rVV10 in VASP. The learned potential PET-MAD ranked its faces and endings, and with D3 chose the arrangement, and but for magnetic metals and some other magnets set the film's thinning and inner displacements and each slab's far face, which DFT holds as they are. r²SCAN+rVV10 in our DFT code (PAW, 480 eV, dipole correction) relaxed up to 6 Å on each side of the interface, and the same atoms of each slab alone, for up to three pairs of endings. The values are those of the pair with the highest work of separation less the cost of its two cuts, which is the potential's less what the bare slabs gain in DFT. Band edges are those of the unstrained bulk crystals in HSE06, plus any spin–orbit shift from r²SCAN in VASP, lined up by the atoms' potentials in each slab's middle, and followed to the interface along any field there.", "check_against_measurements": {"summary": "The valence offsets were compared with published measurements on 103 pairs, whatever face was measured, and the conduction offsets on 40, many of them derived from measured gaps. They were 0.91 and 0.93 eV off (root mean square). Half of the valence offsets were within 0.38 eV, but 19 missed by over 1 eV, and the worst by 3.9 eV. Sorted afterwards, those with a face that is said to be made neutral by a partly filled plane, or with a warning of a field, did no better than predicting no change, and those with a gap of over 6 eV were about 1.2 eV off. The work and the dipole are unchecked. About a fifth of the library was added after this comparison: most of its magnets, ordered alloys and semimetals, every crystal of over 24 atoms, and those with Pr, Nd or a noble gas.", "properties": {"valence offset": {"bar": "missed, with a mean error in a change of 0.92 eV, against a bar of 0.35 and 1.76 for predicting no change", "least_change_taken_as_resolved": "0.95 eV"}, "conduction offset": {"bar": "missed, with a mean error in a change of 0.70 eV, against a bar of 0.35 and 1.42 for predicting no change", "least_change_taken_as_resolved": "0.95 eV"}}}, "known_limit": "Our DFT code often warns that a k-mesh, which is shifted off Γ, lacks the crystal's symmetry. For 107 bulk crystals with that warning, the HSE06 gaps were within 0.1 eV of VASP's. Its effect on the slabs is untested.", "warnings": ["Only those faces of La₂O₃ that have small cells were tried, so it may have one of lower energy.", "Nothing tests how far the two crystals would react in time, or whether this interface could be grown. Other faces, endings or oxygen contents can give very different values."], "substrate": {"formula": "CdS", "space_group": "F-43m", "lattice_lengths_A": [5.862, 5.862, 5.862], "face": "(110)", "cells_in_the_ending": 1, "outer_planes_before_relaxing": "CdS, CdS at 2.1 Å", "on_the_relaxed_bare_face": "each element's outermost atom lies at a depth of 0.0 Å for S and 0.7 Å for Cd", "hse06_gap_eV": 2.11, "r2scan_rvv10_gap_without_spin_orbit_coupling_eV": 1.5, "spin_orbit_coupling_included": true, "bare_ionisation_energy_eV": 6.7, "bare_electron_affinity_eV": 4.59}, "film": {"formula": "La2O3", "space_group": "Ia-3", "lattice_lengths_A": [11.335, 11.335, 11.335], "face": "(110)", "cells_in_the_ending": 1, "outer_planes_before_relaxing": "La₃O₄, LaO₂ at 0.4 Å, LaO₃ at 2.0 Å, La₃O₃ at 2.4 Å", "on_the_relaxed_bare_face": "each element's outermost atom lies at a depth of 0.0 Å for O and 0.1 Å for La", "note": "The lattice lengths are the unstrained crystal's, and the bare levels the strained film's.", "hse06_gap_eV": 4.91, "r2scan_rvv10_gap_without_spin_orbit_coupling_eV": 3.78, "spin_orbit_coupling_included": true, "bare_ionisation_energy_eV": 5.17, "bare_electron_affinity_eV": 0.26}, "fit": "1 cell of La₂O₃(110) on 4 of CdS(110), with [1-1-1] along [1-1-1], in 97.2 Å² and 188 atoms; the film is strained by +3.4% and +3.4% in the plane and −3.0% along its normal", "values": {"valence_offset_eV": -0.93, "conduction_offset_eV": 1.87, "work_of_separation_J_per_m2": 1.16, "shortest_distance_across_A": 2.17, "interface_dipole_eV": -2.46, "alignment": "straddling (type I), with the lower conduction edge in CdS and the higher valence edge in CdS"}, "standard_errors": {}, "definitions": {"valence_offset_eV": "The film's valence edge less the substrate's.", "conduction_offset_eV": "The film's conduction edge less the substrate's.", "work_of_separation_J_per_m2": "The energy to part the interface into two relaxed slabs, with the film still strained.", "shortest_distance_across_A": "The shortest distance between an atom of the substrate and one of the film.", "interface_dipole_eV": "How far joining raises the film's levels against the substrate's, from where a common vacuum level puts them."}, "search": ["the learned potential PET-MAD, with D3's dispersion, relaxed 32 placings of 2 pairs of endings, and has a work of separation of 1.16 J/m² for this one", "CdS ends, before relaxing and in one cell of its face, in CdS, CdS at 2.1 Å", "La₂O₃ ends, before relaxing and in one cell of its face, in La₃O₄, LaO₂ at 0.4 Å, LaO₃ at 2.0 Å, La₃O₃ at 2.4 Å"], "other_endings": ["in the same DFT with La₂O₃ ending in LaO₃, La₃O₃ at 0.4 Å, La₃O₄ at 2.2 Å, LaO₂ at 2.5 Å, which ranks 0.11 J/m² behind: valence offset −0.62 eV, conduction offset +2.18 eV, dipole −2.03 eV and work of separation 1.05 J/m², with a bare ionisation energy of 5.28 eV for La₂O₃ and O–Cd nearest across (its joined cell's furthest atom, of Cd, moved 0.79 Å)"], "bonding": "shortest distance across 2.17 Å (O–Cd, the film's atom first); contacts within 1.17 times their covalent radii and 0.7 Å of both atoms' shortest: O–Cd 4.1 per nm² at 2.17–2.24 Å, La–S 4.1 per nm² at 2.90–3.15 Å", "structure": {"cell_A": [[8.29, 5.862, 0.0], [-8.29, 5.862, 0.0], [0.0, 0.0, 53.76]], "symbols": "Cd S Cd S Cd S Cd S Cd S Cd S Cd S Cd S Cd S Cd S Cd S Cd S Cd S Cd S Cd S Cd S Cd S Cd S Cd S Cd S Cd S Cd S Cd S Cd S Cd S Cd S Cd S Cd S Cd S Cd S Cd S Cd S Cd S Cd S Cd S Cd S Cd S Cd S Cd S Cd S Cd S Cd S Cd S Cd S O La O O La La O O La O La O O O La La O O O La O La O O La La O O La O La O O O La La O O O La O La O O La La O O La O La O O O La La O O O La O La O O La La O O La O La O O O La La O O O La O La O O La La O O La O La O O O La La O O O La", "substrate_atoms": 88, "positions_from_the_learned_potential_A": [[-4.14, 6.3, 7.37], [-2.06, 7.45, 6.72], [-2.07, 8.83, 8.81], [4.15, 4.42, 8.98], [-4.14, 5.91, 11.05], [-2.07, 7.37, 10.95], [-2.07, 8.79, 13.06], [4.15, 4.4, 13.06], [-4.15, 5.86, 15.13], [-2.07, 7.33, 15.13], [-2.07, 8.79, 17.2], [4.15, 4.4, 17.2], [-4.15, 5.86, 19.28], [-2.07, 7.33, 19.28], [-2.07, 8.79, 21.35], [4.15, 4.4, 21.35], [-4.15, 5.85, 23.41], [-2.06, 7.28, 23.38], [-2.11, 8.81, 25.36], [4.08, 4.38, 25.5], [-4.04, 5.97, 27.55], [-2.07, 7.48, 27.5], [0.01, 0.44, 7.37], [2.08, 1.59, 6.72], [2.08, 2.96, 8.81], [0.01, 4.42, 8.98], [0.0, 0.05, 11.05], [2.08, 1.51, 10.95], [2.07, 2.93, 13.06], [-0.0, 4.4, 13.06], [0.0, 0.0, 15.13], [2.07, 1.47, 15.13], [2.07, 2.93, 17.2], [-0.0, 4.4, 17.2], [0.0, 0.0, 19.28], [2.07, 1.47, 19.28], [2.07, 2.93, 21.35], [-0.0, 4.4, 21.35], [-0.01, 0.02, 23.38], [-6.22, 7.32, 23.4], [2.05, 2.81, 25.51], [0.05, 4.43, 25.63], [8.19, 5.88, 27.44], [-6.24, 7.19, 27.55], [0.01, 6.3, 7.37], [2.08, 7.45, 6.72], [2.08, 8.83, 8.81], [0.01, 10.28, 8.98], [0.0, 5.91, 11.05], [2.08, 7.37, 10.95], [2.07, 8.79, 13.06], [-0.0, 10.26, 13.06], [0.0, 5.86, 15.13], [2.07, 7.33, 15.13], [2.07, 8.79, 17.2], [-0.0, 10.26, 17.2], [0.0, 5.86, 19.28], [2.07, 7.33, 19.28], [2.07, 8.79, 21.35], [-0.0, 10.26, 21.35], [0.02, 5.81, 23.45], [2.06, 7.31, 23.41], [2.08, 8.86, 25.39], [-0.03, 10.25, 25.42], [0.02, 6.17, 27.5], [2.1, 7.55, 27.56], [4.15, 6.3, 7.37], [-2.06, 1.59, 6.72], [-2.07, 2.96, 8.81], [-4.14, 4.42, 8.98], [4.15, 5.91, 11.05], [-2.07, 1.51, 10.95], [-2.07, 2.93, 13.06], [-4.15, 4.4, 13.06], [4.15, 5.86, 15.13], [-2.07, 1.47, 15.13], [-2.07, 2.93, 17.2], [-4.15, 4.4, 17.2], [4.15, 5.86, 19.28], [-2.07, 1.47, 19.28], [-2.07, 2.93, 21.35], [-4.15, 4.4, 21.35], [4.13, 5.85, 23.41], [6.2, 7.32, 23.41], [-2.05, 3.0, 25.38], [-4.12, 4.44, 25.52], [4.11, 6.08, 27.34], [-2.07, 1.55, 27.46], [6.03, 4.98, 47.04], [0.32, 6.4, 46.97], [2.13, 4.93, 46.98], [-6.37, 5.64, 46.81], [4.14, 6.3, 46.77], [-4.22, 6.4, 46.78], [-1.96, 7.33, 46.71], [-2.37, 1.96, 46.47], [-0.42, 0.47, 46.61], [1.95, 7.82, 46.43], [-2.32, 9.24, 45.32], [-3.95, 4.83, 45.19], [-0.07, 5.18, 45.09], [-4.48, 7.87, 45.09], [2.01, 3.79, 44.97], [2.0, 9.74, 45.07], [0.21, 2.08, 44.89], [4.15, 5.12, 44.8], [-0.29, 10.66, 44.85], [-1.86, 3.44, 44.78], [1.9, 7.97, 43.29], [-3.9, 6.37, 43.18], [-1.96, 7.97, 43.22], [-2.27, 1.74, 43.09], [-0.04, 0.57, 43.01], [-0.04, 6.44, 43.0], [-6.11, 5.24, 42.94], [1.85, 4.88, 42.8], [3.81, 6.47, 42.82], [-2.04, 4.92, 42.73], [1.76, 9.37, 41.3], [0.19, 2.23, 41.25], [-4.26, 7.68, 41.25], [-0.36, 10.8, 41.13], [-2.12, 9.04, 41.1], [-2.12, 3.13, 41.09], [4.4, 4.93, 41.06], [0.01, 7.69, 40.94], [3.85, 8.08, 40.93], [2.29, 3.5, 40.89], [-2.24, 4.93, 39.44], [0.22, 0.6, 39.36], [-6.1, 4.88, 39.35], [1.87, 5.24, 39.25], [-4.19, 6.44, 39.15], [4.1, 6.43, 39.15], [-1.98, 1.77, 39.05], [-2.29, 8.0, 38.94], [-0.32, 6.41, 38.94], [2.13, 2.09, 38.86], [-2.39, 3.52, 37.41], [4.33, 4.79, 37.37], [-0.11, 11.05, 37.36], [3.78, 7.94, 37.24], [2.02, 9.69, 37.2], [2.01, 3.88, 37.21], [0.26, 7.95, 37.17], [-4.14, 5.19, 37.05], [-0.29, 4.79, 37.04], [-1.86, 9.37, 37.0], [1.91, 2.09, 35.55], [4.37, 6.4, 35.47], [-1.95, 2.14, 35.47], [-2.28, 7.63, 35.37], [-0.05, 6.44, 35.26], [-0.05, 0.58, 35.26], [2.17, 5.24, 35.16], [-6.44, 4.88, 35.06], [-4.46, 6.47, 35.06], [6.28, 4.93, 34.97], [1.76, 3.5, 33.48], [0.23, 8.09, 33.51], [4.03, 7.69, 33.5], [-0.36, 4.95, 33.33], [-2.12, 3.21, 33.37], [-2.13, 9.01, 33.34], [-3.86, 4.92, 33.34], [-0.01, 1.81, 33.23], [-4.4, 8.09, 33.24], [2.32, 9.38, 33.17], [6.02, 4.96, 31.68], [0.26, 6.53, 31.55], [2.19, 4.98, 31.63], [-6.34, 5.25, 31.48], [4.09, 6.49, 31.33], [-4.11, 6.48, 31.36], [-1.9, 7.64, 31.34], [-2.37, 2.23, 31.21], [-0.27, 0.58, 31.2], [2.15, 8.08, 31.07], [-2.43, 9.44, 29.72], [-3.93, 4.79, 29.5], [-0.06, 5.23, 29.53], [-4.48, 8.31, 30.13], [2.08, 3.77, 29.52], [2.07, 9.8, 29.53], [0.24, 2.45, 30.09], [4.13, 5.16, 29.34], [-0.16, 10.57, 29.36], [-1.72, 3.59, 29.48]], "relaxed_positions_A": [[-4.14, 6.3, 7.37], [-2.06, 7.45, 6.72], [-2.07, 8.83, 8.81], [4.15, 4.42, 8.98], [-4.14, 5.91, 11.05], [-2.07, 7.37, 10.95], [-2.07, 8.79, 13.06], [4.15, 4.4, 13.06], [-4.15, 5.86, 15.13], [-2.07, 7.33, 15.13], [-2.07, 8.79, 17.2], [4.15, 4.4, 17.2], [-4.15, 5.86, 19.28], [-2.07, 7.33, 19.28], [-2.07, 8.79, 21.35], [4.15, 4.4, 21.35], [-4.15, 5.84, 23.44], [-2.06, 7.28, 23.37], [-2.11, 8.81, 25.37], [4.08, 4.38, 25.49], [-4.05, 6.0, 27.63], [-2.06, 7.49, 27.5], [0.01, 0.44, 7.37], [2.08, 1.59, 6.72], [2.08, 2.96, 8.81], [0.01, 4.42, 8.98], [0.0, 0.05, 11.05], [2.08, 1.51, 10.95], [2.07, 2.93, 13.06], [0.0, 4.4, 13.06], [0.0, 0.0, 15.13], [2.07, 1.47, 15.13], [2.07, 2.93, 17.2], [0.0, 4.4, 17.2], [0.0, 0.0, 19.28], [2.07, 1.47, 19.28], [2.07, 2.93, 21.35], [0.0, 4.4, 21.35], [-0.0, 0.01, 23.4], [-6.22, 7.31, 23.39], [2.05, 2.81, 25.51], [0.06, 4.43, 25.63], [8.2, 5.87, 27.49], [-6.24, 7.21, 27.55], [0.01, 6.3, 7.37], [2.08, 7.45, 6.72], [2.08, 8.83, 8.81], [0.01, 10.28, 8.98], [0.0, 5.91, 11.05], [2.08, 7.37, 10.95], [2.07, 8.79, 13.06], [0.0, 10.26, 13.06], [0.0, 5.86, 15.13], [2.07, 7.33, 15.13], [2.07, 8.79, 17.2], [0.0, 10.26, 17.2], [0.0, 5.86, 19.28], [2.07, 7.33, 19.28], [2.07, 8.79, 21.35], [0.0, 10.26, 21.35], [0.02, 5.81, 23.47], [2.07, 7.32, 23.4], [2.1, 8.85, 25.41], [-0.02, 10.25, 25.44], [0.02, 6.16, 27.54], [2.11, 7.53, 27.56], [4.15, 6.3, 7.37], [-2.06, 1.59, 6.72], [-2.07, 2.96, 8.81], [-4.14, 4.42, 8.98], [4.15, 5.91, 11.05], [-2.07, 1.51, 10.95], [-2.07, 2.93, 13.06], [-4.15, 4.4, 13.06], [4.15, 5.86, 15.13], [-2.07, 1.47, 15.13], [-2.07, 2.93, 17.2], [-4.15, 4.4, 17.2], [4.15, 5.86, 19.28], [-2.07, 1.47, 19.28], [-2.07, 2.93, 21.35], [-4.15, 4.4, 21.35], [4.13, 5.85, 23.42], [6.21, 7.32, 23.4], [-2.04, 3.0, 25.39], [-4.11, 4.44, 25.55], [4.13, 6.05, 27.38], [-2.07, 1.55, 27.46], [6.03, 4.96, 47.11], [0.32, 6.38, 47.03], [2.13, 4.91, 47.05], [-6.37, 5.62, 46.88], [4.14, 6.28, 46.84], [-4.22, 6.38, 46.85], [-1.96, 7.31, 46.78], [-2.38, 1.94, 46.53], [-0.42, 0.45, 46.68], [1.95, 7.8, 46.5], [-2.32, 9.22, 45.39], [-3.95, 4.81, 45.26], [-0.07, 5.16, 45.16], [-4.48, 7.85, 45.16], [2.01, 3.77, 45.04], [2.0, 9.72, 45.14], [0.21, 2.06, 44.96], [4.14, 5.11, 44.87], [-0.3, 10.64, 44.91], [-1.86, 3.42, 44.85], [1.9, 7.95, 43.36], [-3.9, 6.35, 43.25], [-1.96, 7.96, 43.29], [-2.27, 1.72, 43.16], [-0.04, 0.55, 43.08], [-0.04, 6.42, 43.07], [-6.11, 5.22, 43.01], [1.85, 4.86, 42.87], [3.81, 6.45, 42.88], [-2.04, 4.9, 42.8], [1.76, 9.35, 41.36], [0.19, 2.21, 41.32], [-4.26, 7.67, 41.32], [-0.36, 10.78, 41.2], [-2.12, 9.03, 41.16], [-2.12, 3.11, 41.16], [4.4, 4.91, 41.13], [0.01, 7.67, 41.01], [3.85, 8.06, 41.0], [2.29, 3.48, 40.96], [-2.24, 4.91, 39.51], [0.22, 0.58, 39.43], [-6.1, 4.86, 39.42], [1.87, 5.23, 39.32], [-4.2, 6.42, 39.22], [4.09, 6.41, 39.22], [-1.98, 1.75, 39.12], [-2.29, 7.98, 39.01], [-0.32, 6.39, 39.01], [2.13, 2.07, 38.93], [-2.39, 3.5, 37.48], [4.33, 4.77, 37.44], [-0.11, 11.03, 37.43], [3.78, 7.92, 37.31], [2.02, 9.67, 37.27], [2.01, 3.86, 37.28], [0.25, 7.93, 37.24], [-4.14, 5.17, 37.12], [-0.29, 4.77, 37.11], [-1.86, 9.35, 37.07], [1.9, 2.07, 35.62], [4.37, 6.38, 35.54], [-1.96, 2.12, 35.54], [-2.28, 7.61, 35.43], [-0.05, 6.42, 35.33], [-0.05, 0.56, 35.33], [2.17, 5.22, 35.23], [-6.44, 4.86, 35.12], [-4.46, 6.45, 35.13], [6.28, 4.91, 35.04], [1.75, 3.48, 33.55], [0.22, 8.07, 33.55], [4.02, 7.67, 33.53], [-0.36, 4.93, 33.37], [-2.12, 3.18, 33.43], [-2.13, 8.98, 33.4], [-3.87, 4.9, 33.38], [-0.0, 1.78, 33.27], [-4.4, 8.06, 33.28], [2.32, 9.37, 33.21], [6.03, 4.94, 31.71], [0.25, 6.51, 31.61], [2.19, 4.96, 31.67], [-6.36, 5.23, 31.51], [4.09, 6.47, 31.38], [-4.12, 6.47, 31.42], [-1.91, 7.62, 31.37], [-2.36, 2.21, 31.24], [-0.28, 0.56, 31.24], [2.14, 8.06, 31.1], [-2.43, 9.41, 29.78], [-3.95, 4.79, 29.51], [-0.07, 5.21, 29.53], [-4.48, 8.28, 30.14], [2.08, 3.77, 29.57], [2.06, 9.78, 29.58], [0.24, 2.44, 30.09], [4.14, 5.14, 29.35], [-0.16, 10.56, 29.37], [-1.73, 3.57, 29.51]], "largest_force_eV_per_A": 0.008}, "run_times": ["structure search with the learned potential PET-MAD and D3 (188 atoms): 576 s on 16 vCPUs (AMD EPYC).", "r²SCAN+rVV10 potentials and edges of a bulk crystal in our DFT code, 2 runs (2 to 40 atoms): 13 to 14 s each on 16 vCPUs (AMD EPYC, Intel Xeon).", "HSE06 band edges of a bulk crystal in our DFT code (2 atoms): 7 s on 16 vCPUs (Intel Xeon).", "HSE06 band edges of a bulk crystal in our DFT code (40 atoms): 18 s on 60 vCPUs (AMD EPYC).", "r²SCAN+rVV10 relaxation of a slab in our DFT code, 5 runs (88 to 188 atoms): 66 to 1,683 s each on 16 vCPUs (AMD EPYC).", "r²SCAN+rVV10 single point of a slab in our DFT code, 5 runs (88 to 188 atoms): 50 to 282 s each on 16 vCPUs (AMD EPYC, Intel Xeon)."]}